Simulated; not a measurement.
{"material": "C2/c ZnSiO₃(110) on I-42d CuInS₂(101)", "family": "junctions of semiconductors and insulators", "design": {"substrate": "CuInS2", "film": "ZnSiO3", "fit": 1}, "method": "One abrupt interface between two stoichiometric slabs in vacuum, at 0 K, with the film strained to the substrate. Indices are on the axes of each space group's standard setting. Each crystal was relaxed beforehand in r²SCAN+rVV10 in VASP. The learned potential PET-MAD ranked its faces and endings, and with D3 chose the arrangement, and but for magnetic metals and some other magnets set the film's thinning and inner displacements and each slab's far face, which DFT holds as they are. r²SCAN+rVV10 in our DFT code (PAW, 480 eV, dipole correction) relaxed up to 6 Å on each side of the interface, and the same atoms of each slab alone, for up to three pairs of endings. The values are those of the pair with the highest work of separation less the cost of its two cuts, which is the potential's less what the bare slabs gain in DFT. Band edges are those of the unstrained bulk crystals in HSE06, plus any spin–orbit shift from r²SCAN in VASP, lined up by the atoms' potentials in each slab's middle, and followed to the interface along any field there.", "check_against_measurements": {"summary": "The valence offsets were compared with published measurements on 103 pairs, whatever face was measured, and the conduction offsets on 40, many of them derived from measured gaps. They were 0.91 and 0.93 eV off (root mean square). Half of the valence offsets were within 0.38 eV, but 19 missed by over 1 eV, and the worst by 3.9 eV. Sorted afterwards, those with a face that is said to be made neutral by a partly filled plane, or with a warning of a field, did no better than predicting no change, and those with a gap of over 6 eV were about 1.2 eV off. The work and the dipole are unchecked. About a fifth of the library was added after this comparison: most of its magnets, ordered alloys and semimetals, every crystal of over 24 atoms, and those with Pr, Nd or a noble gas.", "properties": {"valence offset": {"bar": "missed, with a mean error in a change of 0.92 eV, against a bar of 0.35 and 1.76 for predicting no change", "least_change_taken_as_resolved": "0.95 eV"}, "conduction offset": {"bar": "missed, with a mean error in a change of 0.70 eV, against a bar of 0.35 and 1.42 for predicting no change", "least_change_taken_as_resolved": "0.95 eV"}}}, "known_limit": "Our DFT code often warns that a k-mesh, which is shifted off Γ, lacks the crystal's symmetry. For 107 bulk crystals with that warning, the HSE06 gaps were within 0.1 eV of VASP's. Its effect on the slabs is untested.", "warnings": ["Nothing tests how far the two crystals would react in time, or whether this interface could be grown. Other faces, endings or oxygen contents can give very different values."], "caution": "Some of these results are doubtful; see the notes after them.", "substrate": {"formula": "CuInS2", "space_group": "I-42d", "lattice_lengths_A": [5.497, 5.497, 11.102], "face": "(101)", "cells_in_the_ending": 1, "outer_planes_before_relaxing": "S, In at 0.8 Å, S at 1.4 Å, In at 2.0 Å", "on_the_relaxed_bare_face": "each element's outermost atom lies at a depth of 0.0 Å for S, 1.3 Å for In and 3.1 Å for Cu", "hse06_gap_eV": 1.19, "r2scan_rvv10_gap_without_spin_orbit_coupling_eV": 0.36, "spin_orbit_coupling_included": true, "bare_ionisation_energy_eV": 5.98, "bare_electron_affinity_eV": 4.8}, "film": {"formula": "ZnSiO3", "space_group": "C2/c", "lattice_lengths_A": [9.714, 9.108, 5.284], "face": "(110)", "cells_in_the_ending": 1, "outer_planes_before_relaxing": "O, ZnO at 0.5 Å, ZnSiO at 1.2 Å, O at 1.9 Å", "on_the_relaxed_bare_face": "each element's outermost atom lies at a depth of 0.0 Å for O, 0.7 Å for Zn and 1.0 Å for Si", "note": "The lattice lengths are the unstrained crystal's, and the bare levels the strained film's.", "hse06_gap_eV": 5.55, "r2scan_rvv10_gap_without_spin_orbit_coupling_eV": 4.15, "spin_orbit_coupling_included": true, "bare_ionisation_energy_eV": 9.43, "bare_electron_affinity_eV": 3.88}, "fit": "2 cells of ZnSiO₃(110) on 2 of CuInS₂(101), with [1-10] along [11-1], in 68.1 Å² and 200 atoms; the film is strained by +3.1% and −2.7% in the plane and +0.1% along its normal", "values": {"valence_offset_eV": -2.99, "conduction_offset_eV": 1.37, "work_of_separation_J_per_m2": 0.92, "shortest_distance_across_A": 2.12, "interface_dipole_eV": 0.46, "alignment": "straddling (type I), with the lower conduction edge in CuInS₂ and the higher valence edge in CuInS₂"}, "standard_errors": {}, "definitions": {"valence_offset_eV": "The film's valence edge less the substrate's.", "conduction_offset_eV": "The film's conduction edge less the substrate's.", "work_of_separation_J_per_m2": "The energy to part the interface into two relaxed slabs, with the film still strained.", "shortest_distance_across_A": "The shortest distance between an atom of the substrate and one of the film.", "interface_dipole_eV": "How far joining raises the film's levels against the substrate's, from where a common vacuum level puts them."}, "search": ["the learned potential PET-MAD, with D3's dispersion, relaxed 32 placings of 2 pairs of endings, and has a work of separation of 0.90 J/m² for this one", "CuInS₂ ends, before relaxing and in one cell of its face, in S, In at 0.8 Å, S at 1.4 Å, In at 2.0 Å", "ZnSiO₃ ends, before relaxing and in one cell of its face, in O, ZnO at 0.5 Å, ZnSiO at 1.2 Å, O at 1.9 Å"], "other_endings": ["in the same DFT with CuInS₂ ending in Cu, S at 0.6 Å, Cu at 1.2 Å, S at 1.7 Å, which ranks 0.27 J/m² behind: valence offset −3.35 eV, conduction offset +1.01 eV, dipole +0.18 eV and work of separation 0.64 J/m², with a bare ionisation energy of 5.90 eV for CuInS₂ and O–Cu nearest across (its joined cell's furthest atom, of Cu, moved 1.14 Å)"], "bonding": "shortest distance across 2.12 Å (O–In, the film's atom first); contacts within 1.17 times their covalent radii and 0.7 Å of both atoms' shortest: O–In 4.4 per nm² at 2.12–2.31 Å, Zn–S 5.9 per nm² at 2.37–2.56 Å, Zn–In 1.5 per nm² at 3.03 Å", "structure": {"cell_A": [[-2.749, 6.194, 0.0], [-8.246, -6.194, 0.0], [0.0, 0.0, 57.6]], "symbols": "Cu S Cu S In S In S Cu S Cu S In S In S Cu S Cu S In S In S Cu S Cu S In S In S Cu S Cu S In S In S Cu S Cu S In S In S Cu S Cu S In S In S Cu S Cu S In S In S Cu S Cu S In S In S Cu S Cu S In S In S O Zn O O Si Zn O O O Si Si O O O Zn Si O O Zn O O Zn O O Si Zn O O O Si Si O O O Zn Si O O Zn O O Zn O O Si Zn O O O Si Si O O O Zn Si O O Zn O O Zn O O Si Zn O O O Si Si O O O Zn Si O O Zn O O Zn O O Si Zn O O O Si Si O O O Zn Si O O Zn O O Zn O O Si Zn O O O Si Si O O O Zn Si O O Zn O", "substrate_atoms": 80, "positions_from_the_learned_potential_A": [[-8.25, -5.53, 7.66], [-4.03, 2.06, 7.02], [-7.94, -2.77, 8.31], [-7.0, -0.63, 8.49], [-2.85, 1.44, 9.07], [-9.52, -2.96, 9.85], [-2.75, 5.15, 10.43], [-4.1, 0.86, 11.17], [-8.23, -3.57, 11.66], [-7.03, -1.71, 12.27], [-2.75, 0.14, 12.88], [-1.37, 1.93, 13.36], [-2.75, 3.85, 14.12], [-9.46, -0.49, 14.73], [-8.25, -4.83, 15.35], [-6.87, -2.91, 16.11], [-8.25, -1.12, 16.58], [-1.53, 0.73, 17.19], [-2.75, 2.58, 17.81], [-9.62, -1.83, 18.28], [-8.25, -6.1, 19.04], [-3.96, 1.95, 19.66], [-8.25, -2.39, 20.27], [-6.87, -0.47, 21.03], [-2.75, 1.32, 21.51], [-1.53, 3.17, 22.12], [-2.75, 5.02, 22.74], [-4.12, 0.61, 23.21], [-8.25, -3.66, 23.97], [-6.71, -1.81, 24.58], [-2.75, 0.05, 25.2], [-1.34, 1.94, 25.99], [-2.67, 3.77, 26.43], [-9.7, -0.61, 27.14], [-8.27, -5.0, 27.78], [-4.13, 3.1, 28.08], [-8.04, -1.2, 28.95], [-1.55, 0.62, 29.54], [-2.87, 2.7, 30.21], [-9.12, -2.25, 30.89], [-5.5, 0.66, 7.66], [-6.78, -4.14, 7.02], [-5.19, 3.42, 8.31], [-1.51, -0.63, 8.49], [-8.35, 1.44, 9.07], [-4.02, -2.96, 9.85], [-5.5, -1.04, 10.43], [-9.6, 0.86, 11.17], [-5.48, 2.63, 11.66], [-4.28, 4.49, 12.27], [-8.25, 0.14, 12.88], [-6.87, 1.93, 13.36], [-5.5, -2.34, 14.12], [-3.96, -0.49, 14.73], [-5.5, 1.36, 15.35], [-4.12, 3.29, 16.11], [-2.75, -1.12, 16.58], [-7.03, 0.73, 17.19], [-5.5, -3.61, 17.81], [-4.12, -1.83, 18.28], [-5.5, 0.1, 19.04], [-6.71, -4.24, 19.66], [-5.5, 3.8, 20.27], [-1.37, -0.47, 21.03], [-8.25, 1.32, 21.51], [-4.28, -3.02, 22.12], [-5.5, -1.17, 22.74], [-9.62, 0.61, 23.21], [-5.5, 2.54, 23.97], [-3.96, 4.39, 24.58], [-8.25, 0.05, 25.2], [-6.9, 1.99, 25.91], [-5.59, -2.51, 26.46], [-4.41, -0.58, 26.87], [-5.49, 1.33, 27.57], [-6.83, -3.25, 28.2], [-2.92, -1.25, 28.69], [-6.55, 0.7, 29.45], [-5.35, -3.78, 30.17], [-4.43, -1.47, 30.62], [-4.57, -0.39, 50.58], [-4.09, -2.05, 49.87], [-6.39, 1.69, 49.98], [-1.62, 0.34, 49.18], [-5.22, 0.64, 49.54], [-3.82, 4.68, 48.91], [-4.04, 1.52, 48.81], [-2.84, -2.06, 48.34], [-5.92, -0.27, 48.3], [-2.51, 1.35, 48.28], [-5.79, 3.56, 46.85], [-6.64, 2.14, 46.91], [-2.57, 0.81, 46.76], [-4.26, 3.28, 46.33], [-4.2, 0.36, 45.92], [-7.19, 1.12, 45.73], [-3.79, -1.67, 45.76], [-5.98, 0.17, 45.25], [-5.66, -1.93, 45.03], [-3.74, 5.18, 44.6], [-3.28, 0.76, 44.13], [-2.73, -1.42, 43.69], [-5.16, 2.67, 43.47], [-4.61, -1.69, 43.02], [-3.98, 1.69, 42.97], [-6.96, 2.5, 42.83], [-2.78, 2.56, 42.29], [-1.72, -0.97, 41.91], [-4.59, 0.68, 41.85], [-5.33, -0.77, 41.87], [-4.43, 4.61, 40.42], [-5.17, 3.16, 40.44], [-5.29, -1.38, 40.38], [-6.98, 1.28, 40.0], [-2.81, 1.34, 39.47], [-5.79, 2.15, 39.32], [-2.4, -0.67, 39.27], [-4.6, 1.17, 38.82], [-4.28, -0.93, 38.6], [-6.48, 3.08, 38.17], [-6.02, -1.34, 37.7], [-1.35, -0.42, 37.26], [-3.8, 3.63, 37.03], [-3.2, -0.68, 36.57], [-2.58, 2.71, 36.57], [-5.57, 3.48, 36.42], [-5.48, 0.51, 35.89], [-4.43, -3.02, 35.52], [-3.07, 1.66, 35.36], [-3.94, 0.2, 35.41], [-7.28, 2.69, 33.99], [-3.51, 3.95, 33.87], [-3.95, -0.35, 33.92], [-5.76, 2.63, 33.31], [-5.5, -0.67, 32.93], [-4.32, 3.09, 32.73], [-5.57, -2.62, 33.13], [-3.3, 1.87, 32.28], [-2.35, -0.45, 31.58], [-4.36, 3.92, 31.34], [-8.7, -3.48, 50.58], [-8.21, -5.15, 49.87], [-2.27, 4.79, 49.98], [-5.74, -2.76, 49.18], [-9.35, -2.46, 49.54], [-7.94, 1.58, 48.91], [-8.16, -1.57, 48.81], [-6.96, -5.15, 48.34], [-1.8, 2.83, 48.3], [-6.63, -1.75, 48.28], [-9.92, 0.46, 46.85], [-2.52, 5.24, 46.91], [-6.69, -2.29, 46.76], [-8.39, 0.18, 46.33], [-8.32, -2.73, 45.92], [-3.07, 4.21, 45.73], [-7.91, -4.77, 45.76], [-1.85, 3.27, 45.25], [-1.53, 1.17, 45.03], [-7.86, 2.08, 44.6], [-7.4, -2.33, 44.13], [-6.86, -4.52, 43.69], [-9.29, -0.42, 43.47], [-8.73, -4.79, 43.02], [-8.1, -1.41, 42.97], [-2.83, 5.59, 42.83], [-6.9, -0.54, 42.29], [-5.84, -4.07, 41.91], [-8.71, -2.42, 41.85], [-1.21, 2.33, 41.87], [-8.55, 1.51, 40.42], [-9.29, 0.06, 40.44], [-1.17, 1.72, 40.38], [-2.86, 4.38, 40.0], [-6.93, -1.75, 39.47], [-9.91, -0.95, 39.32], [-6.53, -3.76, 39.27], [-8.72, -1.93, 38.82], [-8.4, -4.03, 38.6], [-10.61, -0.02, 38.17], [-1.9, 1.76, 37.7], [-5.48, -3.52, 37.26], [-7.89, 0.58, 37.0], [-7.36, -3.82, 36.54], [-6.69, -0.39, 36.53], [-9.69, 0.35, 36.37], [-9.64, -2.53, 36.0], [-0.32, -0.12, 35.47], [-7.31, -1.43, 35.41], [-8.12, -2.84, 35.48], [-3.0, 5.52, 33.96], [-7.87, 1.18, 34.02], [-8.37, -3.48, 34.01], [-9.7, -0.57, 33.47], [-1.86, 1.88, 33.64], [-8.51, 0.31, 32.79], [-1.23, 0.17, 32.99], [-7.29, -0.66, 32.33], [-7.39, -2.93, 32.42], [-9.13, 1.37, 31.69]], "relaxed_positions_A": [[-8.25, -5.53, 7.66], [-4.03, 2.06, 7.02], [-7.94, -2.77, 8.31], [-7.0, -0.63, 8.49], [-2.85, 1.44, 9.07], [-9.52, -2.96, 9.85], [-2.75, 5.15, 10.43], [-4.1, 0.86, 11.17], [-8.23, -3.57, 11.66], [-7.03, -1.71, 12.27], [-2.75, 0.14, 12.88], [-1.37, 1.93, 13.36], [-2.75, 3.85, 14.12], [-9.46, -0.49, 14.73], [-8.25, -4.83, 15.35], [-6.87, -2.91, 16.11], [-8.25, -1.12, 16.58], [-1.53, 0.73, 17.19], [-2.75, 2.58, 17.81], [-9.62, -1.83, 18.28], [-8.25, -6.1, 19.04], [-3.96, 1.95, 19.66], [-8.25, -2.39, 20.27], [-6.87, -0.47, 21.03], [-2.75, 1.32, 21.51], [-1.53, 3.17, 22.12], [-2.75, 5.02, 22.74], [-4.12, 0.61, 23.21], [-8.25, -3.66, 23.97], [-6.71, -1.81, 24.58], [-2.75, 0.05, 25.2], [-1.34, 1.94, 26.0], [-2.69, 3.77, 26.42], [-9.7, -0.62, 27.15], [-8.21, -4.97, 27.73], [-4.13, 3.1, 28.1], [-8.05, -1.18, 28.96], [-1.52, 0.63, 29.53], [-2.88, 2.69, 30.21], [-9.14, -2.25, 30.92], [-5.5, 0.66, 7.66], [-6.78, -4.14, 7.02], [-5.19, 3.42, 8.31], [-1.51, -0.63, 8.49], [-8.35, 1.44, 9.07], [-4.02, -2.96, 9.85], [-5.5, -1.04, 10.43], [-9.6, 0.86, 11.17], [-5.48, 2.63, 11.66], [-4.28, 4.49, 12.27], [-8.25, 0.14, 12.88], [-6.87, 1.93, 13.36], [-5.5, -2.34, 14.12], [-3.96, -0.49, 14.73], [-5.5, 1.36, 15.35], [-4.12, 3.29, 16.11], [-2.75, -1.12, 16.58], [-7.03, 0.73, 17.19], [-5.5, -3.61, 17.81], [-4.12, -1.83, 18.28], [-5.5, 0.1, 19.04], [-6.71, -4.24, 19.66], [-5.5, 3.8, 20.27], [-1.37, -0.47, 21.03], [-8.25, 1.32, 21.51], [-4.28, -3.02, 22.12], [-5.5, -1.17, 22.74], [-9.62, 0.61, 23.21], [-5.5, 2.54, 23.97], [-3.96, 4.39, 24.58], [-8.25, 0.05, 25.2], [-6.9, 2.0, 25.92], [-5.58, -2.5, 26.45], [-4.42, -0.56, 26.88], [-5.51, 1.34, 27.59], [-6.82, -3.22, 28.22], [-2.92, -1.24, 28.66], [-6.55, 0.71, 29.49], [-5.37, -3.78, 30.19], [-4.41, -1.47, 30.64], [-4.56, -0.37, 50.59], [-4.07, -2.03, 49.88], [-6.38, 1.71, 49.99], [-1.6, 0.36, 49.19], [-5.21, 0.66, 49.55], [-3.81, 4.7, 48.92], [-4.02, 1.54, 48.82], [-2.83, -2.04, 48.35], [-5.91, -0.25, 48.31], [-2.5, 1.37, 48.29], [-5.78, 3.58, 46.86], [-6.63, 2.16, 46.92], [-2.56, 0.83, 46.76], [-4.25, 3.3, 46.34], [-4.19, 0.38, 45.93], [-7.17, 1.14, 45.74], [-3.77, -1.65, 45.77], [-5.96, 0.19, 45.26], [-5.64, -1.91, 45.04], [-3.73, 5.2, 44.61], [-3.26, 0.78, 44.14], [-2.72, -1.4, 43.7], [-5.15, 2.69, 43.48], [-4.6, -1.67, 43.03], [-3.96, 1.71, 42.98], [-6.94, 2.52, 42.84], [-2.77, 2.58, 42.3], [-1.71, -0.96, 41.92], [-4.58, 0.7, 41.86], [-5.32, -0.75, 41.88], [-4.42, 4.63, 40.43], [-5.16, 3.18, 40.45], [-5.28, -1.36, 40.39], [-6.97, 1.3, 40.01], [-2.79, 1.36, 39.48], [-5.77, 2.17, 39.33], [-2.39, -0.65, 39.28], [-4.58, 1.19, 38.83], [-4.27, -0.91, 38.61], [-6.47, 3.1, 38.18], [-6.01, -1.32, 37.7], [-1.34, -0.4, 37.27], [-3.8, 3.64, 37.05], [-3.2, -0.66, 36.61], [-2.57, 2.72, 36.58], [-5.57, 3.5, 36.42], [-5.47, 0.54, 35.92], [-4.43, -3.02, 35.54], [-3.06, 1.67, 35.37], [-3.93, 0.21, 35.43], [-7.28, 2.69, 34.01], [-3.54, 3.97, 33.92], [-3.93, -0.37, 33.96], [-5.76, 2.62, 33.34], [-5.43, -0.68, 32.86], [-4.32, 3.08, 32.76], [-5.56, -2.63, 33.14], [-3.29, 1.88, 32.33], [-2.24, -0.45, 31.51], [-4.35, 3.91, 31.37], [-8.68, -3.46, 50.59], [-8.2, -5.13, 49.88], [-2.26, 4.81, 49.99], [-5.73, -2.74, 49.19], [-9.33, -2.44, 49.55], [-7.93, 1.6, 48.92], [-8.15, -1.55, 48.82], [-6.95, -5.14, 48.35], [-1.78, 2.85, 48.31], [-6.62, -1.73, 48.29], [-9.9, 0.48, 46.86], [-2.51, 5.26, 46.92], [-6.68, -2.27, 46.76], [-8.37, 0.2, 46.34], [-8.31, -2.71, 45.93], [-3.05, 4.23, 45.74], [-7.9, -4.75, 45.77], [-1.84, 3.29, 45.26], [-1.52, 1.19, 45.04], [-7.85, 2.1, 44.61], [-7.39, -2.32, 44.14], [-6.84, -4.5, 43.7], [-9.27, -0.4, 43.48], [-8.72, -4.77, 43.03], [-8.09, -1.39, 42.98], [-2.82, 5.61, 42.84], [-6.89, -0.52, 42.3], [-5.83, -4.05, 41.92], [-8.7, -2.4, 41.86], [-1.2, 2.35, 41.88], [-8.54, 1.53, 40.43], [-9.28, 0.08, 40.45], [-1.15, 1.74, 40.39], [-2.85, 4.39, 40.01], [-6.92, -1.73, 39.48], [-9.9, -0.93, 39.33], [-6.51, -3.74, 39.28], [-8.71, -1.91, 38.83], [-8.39, -4.01, 38.61], [-10.59, 0.0, 38.18], [-1.88, 1.78, 37.7], [-5.46, -3.5, 37.27], [-7.89, 0.59, 37.03], [-7.36, -3.79, 36.58], [-6.68, -0.37, 36.54], [-9.67, 0.38, 36.37], [-9.64, -2.51, 36.01], [-0.31, -0.1, 35.49], [-7.3, -1.41, 35.43], [-8.11, -2.82, 35.5], [-2.98, 5.52, 33.98], [-7.9, 1.19, 34.07], [-8.35, -3.48, 34.04], [-9.68, -0.6, 33.52], [-1.83, 1.87, 33.64], [-8.5, 0.3, 32.82], [-1.19, 0.18, 32.99], [-7.27, -0.66, 32.38], [-7.4, -2.87, 32.44], [-9.12, 1.35, 31.72]], "largest_force_eV_per_A": 0.063}, "notes_on_the_results": {"warnings": ["The crystals have begun to react or mix, and the values include that. These atoms have lost at least half of their shortest bonds to their own crystal, and are bonded to the other: 1 Zn of ZnSiO₃ (from O to S)."]}, "run_times": ["structure search with the learned potential PET-MAD and D3 (200 atoms): 572 s on 16 vCPUs (Intel Xeon).", "r²SCAN+rVV10 potentials and edges of a bulk crystal in our DFT code, 2 runs (8 to 20 atoms): 5 to 7 s each on 16 vCPUs (AMD EPYC).", "HSE06 band edges of a bulk crystal in our DFT code, 2 runs (8 to 20 atoms): 9 to 13 s each on 16 vCPUs (AMD EPYC).", "r²SCAN+rVV10 relaxation of a slab in our DFT code, 5 runs (80 to 200 atoms): 49 to 1,255 s each on 16 vCPUs (AMD EPYC).", "r²SCAN+rVV10 single point of a slab in our DFT code, 5 runs (80 to 200 atoms): 44 to 297 s each on 16 vCPUs (AMD EPYC)."]}